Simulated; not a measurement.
{"series": "Adsorption of HBr on α-Al₂O₃(1-102)", "what_changes": "how the surface is ended", "about": "These values are gathered from the members' own records, and the series may have further members that aren't given here. A pair of members is compared in the methods that have both. The methods disagree on it if two put it in opposite orders, each by more than any stated margin, and it's otherwise too close to tell if one is within that margin. Signs are counted likewise. A percentage is null where the mean size is within the margin. Agreement between methods doesn't show that they're right.", "quantities": [{"quantity": "adsorption energy, in eV", "methods_and_checks": ["Plane-wave PAW DFT, with one adsorbate in a periodic slab's cell. A learned potential proposed the poses, r²SCAN+rVV10 relaxed the best, and the other functionals took its lowest structure, which they relaxed again on metals and left as it was elsewhere, so another form may be lower in them. Each value is for the lowest structure found in which the adsorbate stays whole, counted from the clean slab and the free adsorbate, and is negative for binding. A member that reacted in every start, or in effect in its lowest structure, is missing. Reactions weren't searched for and no barrier was calculated, so a member with no remark on a lower product may be only metastable too. Members can also differ in their cell, as each one's coverage shows, and unlike surfaces in their slab's thickness and in how fully they're ended."], "members": [{"member": "bare α-Al₂O₃(1-102)", "note": "0.8 per nm²; Br bonded to the surface's Al at 2.72 Å; the search also met a lower product of a reaction, at -2.05 eV in r²SCAN+rVV10; its class is unchecked against measurements", "r²SCAN+rVV10": -0.59, "rev-vdW-DF2": -0.51, "RPBE-D3": -0.51, "HSE06-D3": -0.63, "ωB97M-V": -0.59}, {"member": "fluorinated α-Al₂O₃(1-102), with 8.2 terminal F and 8.2 bridging F per nm²", "note": "0.8 per nm²; Br bonded to the surface's Al at 2.41 Å, hydrogen-bonded, with 2 Al–O and 1 Al–F bonds of the slab opened; counted from a metastable form of the clean slab; its class is unchecked against measurements", "r²SCAN+rVV10": -0.86, "rev-vdW-DF2": -0.73, "RPBE-D3": -0.66, "HSE06-D3": -0.81, "ωB97M-V": -0.73}, {"member": "hydroxylated α-Al₂O₃(1-102), with 4.1 terminal OH and 4.1 bridging OH per nm²", "note": "0.8 per nm²; Br partly bonded to the surface's Al at 2.83 Å; counted from a metastable form of the clean slab; the search also met a lower product of a reaction, at -2.14 eV in r²SCAN+rVV10; its class is unchecked against measurements", "r²SCAN+rVV10": -0.43, "rev-vdW-DF2": -0.31, "RPBE-D3": -0.31, "HSE06-D3": -0.47, "ωB97M-V": -0.44}], "agreement": {"margin": 0.05, "all methods": {"on_each_member's_sign": {"agree": 3, "disagree": 0}, "on_each_pair's_order": {"agree": 3, "disagree": 0}}, "rev-vdW-DF2 against r²SCAN+rVV10": {"on_each_member's_sign": {"agree": 3, "disagree": 0}, "on_each_pair's_order": {"agree": 3, "disagree": 0}, "mean_difference": 0.11, "mean_absolute_difference_as_percent_of_the_mean_size": 17.6, "mean_absolute_difference_in_changes_between_members_as_percent_of_their_mean_size": 11.6}, "RPBE-D3 against r²SCAN+rVV10": {"on_each_member's_sign": {"agree": 3, "disagree": 0}, "on_each_pair's_order": {"agree": 3, "disagree": 0}, "mean_difference": 0.133, "mean_absolute_difference_as_percent_of_the_mean_size": 21.3, "mean_absolute_difference_in_changes_between_members_as_percent_of_their_mean_size": 27.9}, "HSE06-D3 against r²SCAN+rVV10": {"on_each_member's_sign": {"agree": 3, "disagree": 0}, "on_each_pair's_order": {"agree": 3, "disagree": 0}, "mean_difference": -0.01, "mean_absolute_difference_as_percent_of_the_mean_size": 6.9, "mean_absolute_difference_in_changes_between_members_as_percent_of_their_mean_size": 20.9}, "ωB97M-V against r²SCAN+rVV10": {"on_each_member's_sign": {"agree": 3, "disagree": 0}, "on_each_pair's_order": {"agree": 3, "disagree": 0}, "mean_difference": 0.04, "mean_absolute_difference_as_percent_of_the_mean_size": 7.4, "mean_absolute_difference_in_changes_between_members_as_percent_of_their_mean_size": 32.6}}}]}